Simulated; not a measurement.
{"formula": "RbOs2O8", "space_group": "P-1", "property": "magnetic ground state among collinear orders", "method": {"name": "r²SCAN+rVV10", "program": "dft", "known_error": "On oxides and halides that come out as metals without a U in our tests, it told rightly whether a magnet has a net moment or is an antiferromagnet in 25 of 44, and gave moments to 32 of 38 that have no magnetic order. Its competing phases and elements may have used any of our builds. Put on one zero, their energies agreed within 0.13 meV per atom in nine of ten, but about one magnetic run in fifty ended in another state."}, "notes": ["The moments are spins alone, and a site's is that within a sphere whose radius is about 0.4 of its atom's shortest bond.", "A label such as O1 counts that element's sites, in the structure's order.", "The values with spin–orbit coupling rest on a further run, with no atom moved and the spins started along c. All the others leave it out.", "The polarisation is averaged over about 0.1 eV.", "Without a U, r²SCAN+rVV10 can turn an insulating oxide or halide with moments into a metal.", "r²SCAN+rVV10 can give a metal moments that are too large, or that the real one lacks, and can choose the wrong order."], "caution": "Some of these results are doubtful; see the notes after them.", "values": {"magnetic_order": "ferromagnetic", "kind_of_order_is_decided_in_this_method": false, "net_moment_μB_per_formula_unit": 1.0, "magnetisation_T": 0.065, "site_moments_μB": {"Os": 0.16, "O1": 0.04, "O3": 0.05, "O4": 0.03, "O2": 0.04}, "spin_polarisation_at_fermi_level_percent": 100, "whole_band_gap_of_the_insulating_spin_eV": 3.52, "with_spin_orbit": {"sizes_of_spin_moments_μB": {"Os": 0.15}, "net_spin_moment_μB_per_formula_unit": 0.97}, "without_it_on_the_same_k_points": {"sizes_of_spin_moments_μB": {"Os": 0.16}, "net_spin_moment_μB_per_formula_unit": 1.0}, "list_of_orders": [{"order": "parallel spins", "energy_meV_per_magnetic_atom": 0}, {"order": "spins opposed in none of the Os–Os pairs at 4.04 Å and all at 4.86 Å", "energy_meV_per_magnetic_atom": 0.7}, {"order": "spins opposed in half of the Os–Os pairs at 4.04 Å and none at 4.86 Å", "energy_meV_per_magnetic_atom": 8.6}, {"order": "no moments", "energy_meV_per_magnetic_atom": 44}]}, "structure": {"cell": {"a": 4.86, "b": 5.706, "c": 7.291, "alpha": 111.34, "beta": 106.68, "gamma": 91.58}, "sites": [["Rb", "1a", 0, 0, 0], ["Os", "2i", 0.4318, 0.3346, 0.6909], ["O", "2i", 0.199, 0.666, 0.247], ["O", "2i", 0.2717, 0.2951, 0.4364], ["O", "2i", 0.2942, 0.073, 0.7175], ["O", "2i", 0.3751, 0.6234, 0.8516]], "relaxed_in": "r²SCAN+rVV10", "starting_structure": "a guess, made by putting other elements into another crystal's structure, and relaxing or resizing it with learned potentials"}, "ground_state": {"method": "r²SCAN+rVV10", "program": "dft", "energy_above_hull_meV_per_atom": 4}, "notes_on_the_results": {"notes": ["By their coarse meshes of k-points, the list's energies can be several meV off.", "The crystal's relaxation began in space group P1 with 11 atoms in the primitive cell, and ended within 0.03 Å of the higher symmetry of space group P-1.", "The crystal's strongest bonds, judged by their lengths, formed layers before its relaxation, and now form a three-dimensional network.", "An estimate puts this formula's other structure higher. It rests on a stored DFT result in the DFT code's r²SCAN, shifted by a fit to the scale of the DFT code's r²SCAN+rVV10. Only the shift depends on a structure that a learned potential relaxed.", "The magnetic order is undecided, since the lowest states are too close to rank with confidence. One of them has opposed spins and no net moment, and the values are for another.", "This is the lowest state found from 22 collinear starts. The list's distances and energies, per Os, are from rougher runs with fewer k-points, on the structure relaxed from parallel spins. With the two compared states relaxed and with the full k-points, the best other state lies 0.5 meV per Os higher.", "It is a half-metal, with its gap in the minority spin."]}}